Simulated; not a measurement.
{"formula": "NaAcSe2", "space_group": "I4_1/amd", "property": "band gap", "method": {"name": "HSE06, without phonons or spin–orbit coupling, but for the values that name the coupling", "program": "dft", "known_error": "In our tests on 150 semiconductors to which it gave 1 to 4 eV, HSE06 missed the measured gap by 0.3 eV on average, and was up to about 1 eV too narrow in ionic ones."}, "notes": ["HSE06's band edges were sought on its k-mesh, at points where the ground state's bands lie at or near their edges, and where its own levels pointed to a narrower gap. So a place that symmetry doesn't fix is usually taken from those bands, and is only rough.", "The change that spin–orbit coupling makes to the gap is from HSE06 made self-consistent with it.", "In our tests on 16 gaps under 4 eV, HSE06 with the coupling was 0.2 eV narrower than measured on average, and it can be 1 eV narrower in an ionic crystal.", "Coordinates of k are in the reciprocal axes of the conventional cell."], "values": {"band_gap_eV": 3.05, "gap_type": "indirect", "valence_top_at": "near k = (0.48, 0.48, 0)", "conduction_bottom_at": "zone-boundary point k = (0, 0, 1)", "least_direct_gap_eV": 3.15, "least_direct_gap_at": "Γ", "band_gap_with_spin_orbit_eV": 2.95, "least_direct_gap_with_spin_orbit_eV": 2.99}, "structure": {"origin_choice": 2, "cell": {"a": 6.18, "c": 12.679}, "sites": [["Na", "4a", 0, 0.75, 0.125], ["Ac", "4b", 0, 0.25, 0.375], ["Se", "8e", 0, 0.25, 0.1305]], "relaxed_in": "r²SCAN+rVV10", "starting_structure": "a guess, made by putting other elements into another crystal's structure, and relaxing or resizing it with learned potentials"}, "ground_state": {"method": "r²SCAN+rVV10", "program": "dft", "energy_above_hull_meV_per_atom": 0, "band_gap_eV": 2.63, "band_gap_with_spin_orbit_eV": 2.55, "magnetic_order": "none"}, "run_times": {"this_property": ["HSE06 single point with band energies (8 atoms, 75 k-points, bands at 6 k-points): 32 s on 32 vCPUs (Intel Xeon).", "HSE06 single point with band energies (8 atoms, 16 k-points, bands at 1 k-point): 14 s on 16 vCPUs (Intel Xeon).", "HSE06+SOC single point with band energies (8 atoms, 16 k-points, bands at 1 k-point): 3.2 min on 32 vCPUs (Intel Xeon).", "Together these used 2.1 vCPU-hours."]}}